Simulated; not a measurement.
{"reaction": "HfI4 + SiH2Cl2 → HfClI3 + SiH2ClI", "what": "Exchange of ligands in the gas: I on Hf changes places with Cl on the Si of SiH2Cl2.", "about": "One reaction of two uncharged molecules in the gas. The first is a precursor for atomic layer or chemical vapour deposition, a fragment of one or the product of its earlier exchanges, and the other a co-reactant, etchant, by-product or radical that it may meet. Such reactions run where doses overlap, and are only analogues of those on a surface. The reaction was listed by rule, so the same pair may react faster in another way, and its molecules may never have been made. Each is taken as a monomer, though some, such as BH3 and many of Al's, dimerise. Formulas show which atoms are joined, and no multiple bonds.", "method": {"program": "PySCF 2.15.1, in Gaussian basis sets with density fitting. Elements beyond Kr have scalar-relativistic core potentials, and lighter ones no relativity.", "search": "The learned potential OrbMol-v2 searched each molecule's shapes, conformers and spins. It sought the path from random guesses with the bonds half made, and by drawing the free molecules together, and followed each saddle down on both sides. Isomers of one complex are taken to interconvert freely.", "structures": "The lowest few forms of each molecule and the lowest path's saddles were relaxed in ωB97X-D3(BJ), in def2-TZVP with def2-SVP on C and H. So were that path's intermediates, and the reactants' complex and the deepest one where the potential binds them by over 34 kJ/mol, in one whole spin. That functional also gave the harmonic vibrations (by finite differences), the dipoles, the Mayer bond orders and the Hirshfeld charges, whose free atoms are spherical, spin-restricted Hartree–Fock ones.", "energies": "Single points on those structures in def2-TZVPD, with no counterpoise correction. ωB97M-V is the main method, and each molecule has the spin that is lowest in it. Open shells are unrestricted, and so is a singlet saddle, pair's complex or molecule with a partly filled d shell, where ωB97X-D3(BJ) finds that lower. Those states were tested for stability only in that functional, from which the others start. The d⁰ molecules of Cr, Ru and Os were tested too, unless a doubt says otherwise, but are taken as open shells only where all four functionals prefer that by 8 kJ/mol or more, since exact exchange favours it. Other singlet molecules are restricted and untested. r²SCAN has no exact exchange, and usually puts barriers too low. Spin–orbit coupling is left out, but for the levels of free O, OH and halogen atoms, which are from separate first-order PBE0 runs in our DFT code.", "CCSD(T)": "On restricted Hartree–Fock orbitals with a frozen core, in def2-TZVPP, plus MP2's change on going to def2-QZVPP. It isn't extrapolated to a complete basis. Transition metals' outer s and p shells, and the d shells of Ga to Br and In to I, are correlated in these valence bases with no counterpoise correction, which overbinds their saddles and complexes (by up to 26 kJ/mol, or 39%, in a few tests in MP2).", "thermal_terms": "Ideal gases at 1 bar, of rigid rotors with unscaled harmonic vibrations, each in one conformer. The entropy of modes under about 100 cm⁻¹ is damped by Grimme's formula. All the methods share these terms.", "rates": "Transition-state theory from the free reactants over each saddle, with Eckart's tunnelling. That is in series with their meeting, as hard spheres 5 Å across, and with the products' parting, by detailed balance with such a meeting (or for a single product, with its falling apart at kT/h). They're forward rates, in the limit of high pressure, with any complex in a steady state. An error of 10 kJ/mol changes one eightfold at 300 °C. The shared entropies' error can be tenfold too, and isn't in the spread."}, "known_errors": ["Against measurements on small molecules, ωB97M-V missed three of our five marks. Its reaction enthalpies are off by 7 kJ/mol on average (8%) in 27 cases with no transition metal, which passed, and by 20 (24%) in 14 with one, which missed. Its 16 rates of abstraction are off threefold on average, which passed. Its 12 other rates are off twentyfold, and their changes between like cases by 106%, which missed. The worst are its only two of transition metals: Ti(NMe2)4 with NH3 is ten million times too slow, for no known reason, and Fe(CO)4 with H2, which changes spin, 20,000 times too fast. Its 20 activation energies are off by 7 kJ/mol (42%), which missed. In that order CCSD(T), which lacks that Ti case, is off by 6%, 16%, elevenfold, eightfold and 21%. Four more cases have no calculated rate. Nearly all the rates are of silanes and germanes, and none is of Mo, W, Ru, Rh or Ir, nor of an exchange between centres, a silylation, an addition to an oxo or a transfer of O.", "In 47 random cases with a rate, most of them small, a separate search from other random starts gave one over ten times higher in 1 (2%), by 300,000 times, and over ten times lower in 2.", "DFT refines only the potential's lowest saddle for a stage, unless that fails. "], "molecules": {"HfI4": {"spin": "singlet", "reacting_bonds": ["Hf–I 2.64 Å, order 1.26"], "charges_e": ["Hf +0.39"], "dipole_D": 0.0, "symmetry_number": 12}, "SiH2Cl2": {"spin": "singlet", "reacting_bonds": ["Si–Cl 2.04 Å, order 1.18"], "charges_e": ["Si +0.35"], "dipole_D": 1.23, "symmetry_number": 2}, "HfClI3": {"spin": "singlet", "reacting_bonds": ["Hf–Cl 2.31 Å, order 1.20"], "charges_e": ["Hf +0.45"], "dipole_D": 0.43, "symmetry_number": 3}, "SiH2ClI": {"spin": "singlet", "reacting_bonds": ["Si–I 2.41 Å, order 1.18"], "charges_e": ["Si +0.30"], "dipole_D": 1.06, "symmetry_number": 1}}, "reaction_enthalpy_at_298_K_kJ_mol": {"ωB97M-V": 0.4, "PW6B95-D3(BJ)": 3.1, "PBE0-D3(BJ)": 0.5, "r²SCAN-D4": -0.6, "CCSD(T)": 5.8, "range": "6.4 kJ/mol, of values near zero", "signs": "too near zero to tell"}, "of_which_zero_point_kJ_mol": -0.6, "reaction_entropy_at_298_K_J_mol_K": 24.2, "ωB97M-V_reaction_free_energy_at_1_bar_kJ_mol": {"100 °C": -8.8, "200 °C": -11.6, "300 °C": -14.3, "400 °C": -17.1}, "paths": [{"whole_spin": "singlet", "tries": 240, "path": "The lowest found. A lower one may exist.", "stages": [{"saddle_between": "the reactants' complex and the products' complex, by descents in DFT", "imaginary_mode_cm-1": "128i", "enthalpy_over_the_free_reactants_at_298_K_kJ_mol": {"ωB97M-V": 79.0, "PW6B95-D3(BJ)": 68.1, "PBE0-D3(BJ)": 68.4, "r²SCAN-D4": 80.4, "CCSD(T)": 81.6, "range": "13.5 kJ/mol, 18% of their mean size", "signs": "agree"}, "of_which_zero_point_kJ_mol": 2.2, "entropy_at_298_K_J_mol_K": -163.9, "parting": ["Hf–I 2.79 Å, order 0.76", "Si–Cl 2.30 Å, order 0.69"], "forming": ["Hf–Cl 2.58 Å, order 0.53", "Si–I 2.75 Å, order 0.62"], "charge_on_the_first_reactants_atoms_e": 0.03, "structure_Å": "Hf 0.00 0.00 0.00; I 2.02 1.89 0.39; I -2.25 -0.66 1.25; I 1.63 -1.80 1.07; I -0.08 -0.67 -2.55; Cl -1.10 2.31 -0.37; Si 0.58 3.68 -1.12; H -0.52 4.65 -1.33; H 0.95 2.98 -2.36; Cl 2.02 5.07 -0.58"}]}], "rates": {"°C": [100, 200, 300, 400], "log10_rate_constant_cm3_per_molecule_and_s": {"ωB97M-V": [-26.1, -23.7, -22.0, -20.9], "PW6B95-D3(BJ)": [-24.6, -22.5, -21.0, -20.0], "PBE0-D3(BJ)": [-24.6, -22.5, -21.1, -20.0], "r²SCAN-D4": [-26.3, -23.8, -22.2, -21.0], "CCSD(T)": [-26.5, -23.9, -22.3, -21.1], "range": [1.9, 1.4, 1.3, 1.1]}, "ωB97M-V_log10_chance_per_collision": [-16.5, -14.1, -12.5, -11.4], "ωB97M-V_limited_at_300_°C_by": "a saddle", "ωB97M-V_tunnelling_factor_at_the_highest_saddle": [1.0, 1.0, 1.0, 1.0]}, "run_times": ["search over shapes, conformers and spins, with the learned potential OrbMol-v2, 4 runs (5 atoms): 13 to 14 s each on 4 vCPUs (AMD EPYC, Intel Xeon).", "ωB97X-D3(BJ) relaxations and vibrations, and single points in four functionals, in PySCF, 2 runs (5 atoms): 308 to 312 s each on 8 vCPUs (AMD EPYC).", "ωB97X-D3(BJ) relaxations and vibrations, and single points in four functionals, in PySCF, 2 runs (5 atoms): 66 to 95 s each on 4 vCPUs (AMD EPYC).", "search for a reaction's path, with the learned potential OrbMol-v2, 2 runs (10 atoms): 170 to 384 s each on 16 vCPUs (AMD EPYC, Intel Xeon).", "ωB97X-D3(BJ) saddle search and vibrations, and single points in four functionals, in PySCF (10 atoms): 4,060 s on 16 vCPUs (AMD EPYC).", "CCSD(T) in a triple-zeta basis, and MP2 in that and a quadruple-zeta one, in PySCF (10 atoms): 8,953 s on 32 vCPUs (AMD EPYC).", "CCSD(T) in a triple-zeta basis, and MP2 in that and a quadruple-zeta one, in PySCF, 2 runs (5 atoms): 960 to 1,367 s each on 16 vCPUs (AMD EPYC).", "CCSD(T) in a triple-zeta basis, and MP2 in that and a quadruple-zeta one, in PySCF, 2 runs (5 atoms): 63 to 82 s each on 4 vCPUs (AMD EPYC)."]}